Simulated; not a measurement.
{"property": "how strain changes a point defect's energies", "host": "zinc-blende GaAs", "formula": "GaAs", "defect": "N on a site of As paired with Si on a site of Ga", "symbol": "N_As–Si_Ga", "method": "Plane-wave PAW DFT, in a supercell of 256 sites with one k-point away from Γ, Gaussian smearing of 0.01 eV and no symmetry, at 0 K and without vibrations, dispersion or spin–orbit coupling. Each charge starts from its own lowest site, structure and spin, which a search of many sites, rebonded shapes and random moves had found in r²SCAN and HSE06, without strain and with an older build. HSE06 relaxed the atoms to 0.005 eV/Å without strain, and to 0.01 at each strain of the series. DD-r²SCAN and r²SCAN each moved the atoms again, without strain. Each method has its own lattice and elastic constants, and its cutoff's middle is 510 eV in HSE06, 570 eV in DD-r²SCAN and 570 eV in r²SCAN. DD-r²SCAN is a dielectric-dependent global hybrid on r²SCAN, whose 8.6% of exact exchange is the inverse of r²SCAN's optical permittivity. G₀W₀ gives only the slope of the host's gap, on r²SCAN's orbitals and lattice and among 6×6×6 k-points, and warned that its gap or screening isn't converged. Each relaxed cell was searched for lower electronic states. A strained one starts from the unstrained structure and magnetic order, so another form may come lower under strain. Dipoles come from the stress less the perfect supercell's, averaged over the defect's own symmetry. Charged formation energies have Kumagai and Oba's correction, with r²SCAN's static permittivity and its slope in the strain. Their dipoles take the band edge's own slope, in place of the program's estimated offset.", "known_error": "Against measurements, and as a share of their mean size, HSE06 missed the volumes of 12 dopants in Si, Ge, GaAs and diamond by 20% on average, the pressure shifts of 16 levels in Si, Ge, GaAs and InP by 19%, and the traceless dipoles of 6 defects in Si and diamond by 26%, with every clear sign right. Most of those levels' shifts are largely the band's own. No other host was checked, and so no oxide or nitride.", "definitions": "Strain and stress are positive in tension. The conventional cell's a lies along x and its b in the plane of x and y, and tensors are listed as xx, yy, zz, yz, xz and xy. The elastic dipole is minus the formation energy's slope in the strain, with the atoms' chemical potentials fixed. The relaxation volume is that energy's slope in the pressure, where 1 Å³ is 6.24 meV/GPa. It's the crystal's change of volume at a fixed number of sites. An atom's listed neighbours are only its nearest, and may leave out bonds that are over about a tenth longer. A charged defect's values depend on where its electrons go, and have the Fermi level tied to the valence band's top unless they name the conduction band. Where a strain splits either edge, dipoles and slopes take its mean, while the series takes the highest valence state and the lowest conduction one. Under biaxial strain the crystal is a film on the named plane with a free face, and under uniaxial stress a bar along the named direction with free sides, both by linear elasticity. Slopes are for the printed orientation under each equivalent plane or direction. The series takes at each sign the one that lowers the energy most, as if the defect could turn. Each charge is oriented and turned by itself, so the difference of two charges' printed slopes needn't be a level's.", "notes": ["At the charge +1: In the search this pair lay above its separated parts at every Fermi level, so it isn't bound, and would last only while they can't move."], "host_crystal": {"space_group": "F-43m", "a_b_c_Å": {"HSE06": [5.683, 5.683, 5.683], "DD-r²SCAN": [5.658, 5.658, 5.658], "r²SCAN": [5.668, 5.668, 5.668]}, "volume_per_atom_Å3": {"HSE06": 22.95, "DD-r²SCAN": 22.64, "r²SCAN": 22.76}, "bulk_modulus_GPa": {"HSE06": 72, "DD-r²SCAN": 75, "r²SCAN": 72}, "elastic_constants_in_HSE06_GPa": {"C11": 117, "C12": 50, "C44": 60}, "band_gap_eV": {"HSE06": 1.29, "DD-r²SCAN": 1.4, "r²SCAN": 0.96}, "gap_under_pressure_meV_per_GPa": {"HSE06": 118.0, "DD-r²SCAN": 113.3, "r²SCAN": 110.7, "G₀W₀": 123.9}, "dipole_to_add_per_unit_charge_for_the_conduction_band_in_HSE06_eV": [8.5, 8.5, 8.5, 0.0, 0.0, 0.0]}, "states": [{"charge": 1, "net_spin_μB": 0, "structure_in_HSE06": {"point_group_within_0.04_Å": "3m", "in_words": "One Si has 1 N at 1.82 Å and 3 As at 2.45 Å, and lies 0.43 Å from a site of Ga, which in the perfect crystal has 4 neighbours at a mean 2.46 Å. One N has 1 Si at 1.82 Å and 3 Ga at 2.18 to 2.19 Å, and lies 0.21 Å from a site of As, which in the perfect crystal has 4 neighbours at a mean 2.46 Å. The host's other largest moves are Ga by 0.36 Å, Ga by 0.36 Å and Ga by 0.35 Å.", "nearest_atoms_Å": ["N -0.53 -0.53 -0.53", "Si 0.53 0.53 0.53", "Ga 0.62 -1.84 -1.84", "Ga -1.84 0.62 -1.84", "Ga -1.84 -1.84 0.62", "As 2.06 2.06 -0.62", "As 2.06 -0.62 2.06", "As -0.62 2.06 2.06"]}, "Bader_charges_and_volumes_in_HSE06": "Si +1.60 e and 12.5 Å³; N -1.81 e and 18.0 Å³; the perfect host's As -0.81 e and 29.4 Å³; the perfect host's Ga +0.81 e and 16.5 Å³", "elastic_dipole_eV": {"HSE06": [-14.9, -14.9, -14.9, -0.7, -0.7, -0.7], "DD-r²SCAN": [-14.6, -14.6, -14.6, -0.6, -0.6, -0.6], "r²SCAN": [-14.0, -14.0, -14.0, -0.6, -0.6, -0.6]}, "relaxation_volume_Å3": {"HSE06": -33.1, "DD-r²SCAN": -31.2, "r²SCAN": -31.0}, "relaxation_volume_with_the_Fermi_level_at_the_conduction_band_Å3": {"HSE06": -14.2, "DD-r²SCAN": -13.1, "r²SCAN": -13.2}, "slopes_of_the_formation_energy": {"meV_per_%_of_biaxial_strain": {"(0 0 1), (0 1 0), (1 0 0)": {"HSE06": 171, "DD-r²SCAN": 167, "r²SCAN": 160}}, "meV_per_%_of_strain_under_uniaxial_stress": {"[1 1 0], [0 1 1], [1 0 1]": {"HSE06": 90, "DD-r²SCAN": 89, "r²SCAN": 85}, "[1 -1 0], [1 0 -1], [0 1 -1]": {"HSE06": 77, "DD-r²SCAN": 76, "r²SCAN": 73}}}}, {"charge": -1, "net_spin_μB": 0, "structure_in_HSE06": {"point_group_within_0.04_Å": "m", "in_words": "One Si lies between the sites, with 1 N at 1.72 Å and 1 Ga at 2.50 Å. One N has 1 Si at 1.72 Å and 2 Ga at 1.95 Å, and lies 0.63 Å from a site of As, which in the perfect crystal has 4 neighbours at a mean 2.46 Å. A site of Ga, which in the perfect crystal has 4 neighbours at a mean 2.46 Å, is empty, with 3 As at 2.22 to 2.23 Å and 1 N at 2.41 Å from its middle. The host's other largest moves are Ga by 0.39 Å, Ga by 0.36 Å, Ga by 0.36 Å and As by 0.32 Å.", "nearest_atoms_Å": ["N -0.41 -0.41 -1.19", "Si -0.28 -0.28 0.52", "Ga 0.57 -1.82 -2.12", "Ga -1.82 0.57 -2.12", "As 1.85 -0.74 1.89", "As -0.74 1.85 1.89", "As 1.97 1.97 -0.62", "Ga -2.01 -2.01 1.00"]}, "Bader_charges_and_volumes_in_HSE06": "Si +1.28 e and 14.6 Å³; N -1.90 e and 18.3 Å³", "elastic_dipole_eV": {"HSE06": [-12.9, -12.9, -8.6, -7.6, -7.6, 2.7], "DD-r²SCAN": [-12.8, -12.8, -8.3, -7.7, -7.7, 2.7], "r²SCAN": [-12.4, -12.4, -8.0, -7.4, -7.4, 2.6]}, "relaxation_volume_Å3": {"HSE06": -25.5, "DD-r²SCAN": -24.1, "r²SCAN": -24.2}, "relaxation_volume_with_the_Fermi_level_at_the_conduction_band_Å3": {"HSE06": -44.4, "DD-r²SCAN": -42.3, "r²SCAN": -41.9}, "slopes_of_the_formation_energy": {"meV_per_%_of_biaxial_strain": {"(0 0 1)": {"HSE06": 185, "DD-r²SCAN": 185, "r²SCAN": 180}, "(0 1 0), (1 0 0)": {"HSE06": 106, "DD-r²SCAN": 101, "r²SCAN": 98}}, "meV_per_%_of_strain_under_uniaxial_stress": {"[1 1 0]": {"HSE06": 63, "DD-r²SCAN": 63, "r²SCAN": 62}, "[1 -1 0]": {"HSE06": 118, "DD-r²SCAN": 119, "r²SCAN": 115}, "[1 0 -1], [0 1 -1]": {"HSE06": -25, "DD-r²SCAN": -29, "r²SCAN": -27}, "[0 1 1], [1 0 1]": {"HSE06": 129, "DD-r²SCAN": 128, "r²SCAN": 124}}}}], "levels": [{"transition": "(+1/-1)", "above_the_valence_band_eV": {"HSE06": 1.16, "DD-r²SCAN": 1.14, "r²SCAN": 0.92}, "growth_of_its_distance_from_the_valence_band_meV_per_GPa": {"HSE06": 23, "DD-r²SCAN": 22, "r²SCAN": 21}, "growth_of_its_distance_from_the_conduction_band_meV_per_GPa": {"HSE06": 95, "DD-r²SCAN": 91, "r²SCAN": 89}}], "agreement_of_the_methods": "Each of the defect's volumes and slopes has 3 methods. Of the 15 that aren't close to zero, they agree on every sign, and their range is a median 6% of the largest size. They agree on the order of the charges' volumes.", "series_in_HSE06": {"hydrostatic_pressure": {"volume_change_%": [-1.5, 0.0, 1.5], "pressure_GPa": [1.12, 0.0, -1.04], "band_gap_eV": [1.413, 1.285, 1.158], "charge_+1": {"change_in_formation_energy_meV": [-227, 0, 218], "the_same_at_the_conduction_band_meV": [-99, 0, 91], "mean_distance_from_Si_to_its_1_nearest_N_Å": [1.822, 1.824, 1.826], "mean_distance_from_N_to_its_1_nearest_Si_Å": [1.822, 1.824, 1.826]}, "charge_-1": {"change_in_formation_energy_meV": [-180, 0, 166], "mean_distance_from_Si_to_its_1_nearest_N_Å": [1.716, 1.717, 1.718], "mean_distance_from_N_to_its_1_nearest_Si_Å": [1.716, 1.717, 1.718]}, "(+1/-1)_above_the_valence_band_eV": [1.185, 1.162, 1.136]}, "biaxial_strain_on_(0 0 1)_unless_another_is_named": {"strain_%": [-2.0, -1.0, 0.0, 1.0, 2.0], "stress_GPa": [-2.67, -1.29, 0.0, 1.2, 2.32], "volume_change_per_unit_strain": 1.15, "band_gap_eV": [1.393, 1.343, 1.285, 1.115, 0.947], "rise_of_the_valence_top_beyond_its_mean_slope_meV": [83, 39, 0, 72, 139], "what_spin–orbit_coupling_would_add_to_that_rise_meV": [1, 0, 0, -30, -49], "charge_+1": {"change_in_formation_energy_meV": [-279, -137, 0, 237, 460], "the_same_at_the_conduction_band_meV": [-171, -79, 0, 67, 122], "mean_distance_from_Si_to_its_1_nearest_N_Å": [1.82, 1.822, 1.824, 1.825, 1.826], "mean_distance_from_N_to_its_1_nearest_Si_Å": [1.82, 1.822, 1.824, 1.825, 1.826]}, "charge_-1": {"plane": ["(0 0 1)", "(0 0 1)", null, "(0 1 0)", "(0 1 0)"], "change_in_formation_energy_meV": [-490, -233, 0, 30, 53], "mean_distance_from_Si_to_its_1_nearest_N_Å": [1.72, 1.719, 1.717, 1.719, 1.721], "mean_distance_from_N_to_its_1_nearest_Si_Å": [1.72, 1.719, 1.717, 1.719, 1.721]}, "(+1/-1)_above_the_valence_band_eV": [1.057, 1.114, 1.162, 1.058, 0.958], "notes": ["At +2%, (+1/-1) lies in the conduction band, so the charge -1 isn't stable in the gap there, though the supercell holds it."]}, "uniaxial_stress_along_[1 1 0]_unless_another_is_named": {"strain_%": [-1.0, 0.0, 1.0], "stress_GPa": [-1.25, 0.0, 1.19], "volume_change_per_unit_strain": 0.56, "band_gap_eV": [1.271, 1.285, 1.201], "rise_of_the_valence_top_beyond_its_mean_slope_meV": [60, 0, 34], "what_spin–orbit_coupling_would_add_to_that_rise_meV": [-25, 0, -7], "charge_+1": {"direction": ["[1 1 0]", null, "[1 -1 0]"], "change_in_formation_energy_meV": [-33, 0, 109], "the_same_at_the_conduction_band_meV": [-47, 0, 25], "mean_distance_from_Si_to_its_1_nearest_N_Å": [1.821, 1.824, 1.822], "mean_distance_from_N_to_its_1_nearest_Si_Å": [1.821, 1.824, 1.822]}, "charge_-1": {"direction": ["[0 1 1]", null, "[1 0 -1]"], "change_in_formation_energy_meV": [-192, 0, -63], "mean_distance_from_Si_to_its_1_nearest_N_Å": [1.715, 1.717, 1.717], "mean_distance_from_N_to_its_1_nearest_Si_Å": [1.715, 1.717, 1.717]}, "(+1/-1)_above_the_valence_band_eV": [1.082, 1.162, 1.076]}}, "run_times": ["HSE06 relaxation and search for lower states of the perfect supercell, in the DFT code (256 atoms): 126 s on one H200.", "HSE06 relaxation and search for lower states, in the DFT code, 2 runs (256 atoms): 142 to 147 s each on one H100.", "HSE06 relaxations and searches for lower states under strain of the perfect supercell, in the DFT code, 2 runs (256 atoms): 252 to 480 s each on one H100.", "HSE06 relaxations and searches for lower states under strain of the perfect supercell, in the DFT code, 5 runs (256 atoms): 241 to 459 s each on one H200.", "HSE06 relaxations and searches for lower states under strain, in the DFT code, 2 runs (256 atoms): 1,081 to 1,091 s each on one H100.", "DD-r²SCAN relaxation and search for lower states of the perfect supercell, in the DFT code (256 atoms): 180 s on one H100.", "DD-r²SCAN relaxation and search for lower states, in the DFT code, 2 runs (256 atoms): 184 to 198 s each on one H100.", "r²SCAN relaxation and search for lower states of the perfect supercell, in the DFT code (256 atoms): 332 s on 32 vCPUs (AMD EPYC).", "r²SCAN relaxation and search for lower states, in the DFT code, 2 runs (256 atoms): 757 to 960 s each on 32 vCPUs (AMD EPYC 9755)."]}